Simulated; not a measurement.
{"formula": "Ra3CdNb2O9", "space_group": "P-3m1", "property": "band gap", "method": {"name": "HSE06, without phonons or spin–orbit coupling, but for the values that name the coupling", "program": "dft"}, "notes": ["The change that spin–orbit coupling makes to the gap is from HSE06 made self-consistent with it.", "The remaining notes are on the crystal's structure and ground state.", "Nearly all the compounds of Ra from which the hull is built are copies of like elements' compounds, so a missing competing phase is likelier than usual."], "structure": {"cell": {"a": 5.96, "c": 7.345}, "sites": [["Ra", "1a", 0, 0, 0], ["Ra", "2d", "1/3", "2/3", 0.3334], ["Cd", "1b", 0, 0, 0.5], ["Nb", "2d", "1/3", "2/3", 0.8304], ["O", "3e", 0.5, 0, 0], ["O", "6i", 0.1781, 0.8219, 0.6866]], "relaxed_in": "r²SCAN", "starting_structure": "a guess, made by putting other elements into another crystal's structure, with its cell estimated from like compounds, by learned potentials and a fit to DFT's volumes"}, "values": {"band_gap_eV": 4.48, "gap_type": "indirect", "valence_top_at": "A", "conduction_bottom_at": "Γ", "least_direct_gap_eV": 4.57, "least_direct_gap_at": "A", "band_gap_with_spin_orbit_eV": 4.41, "least_direct_gap_with_spin_orbit_eV": 4.49}, "ground_state": {"method": "r²SCAN", "program": "dft", "energy_above_hull_meV_per_atom": 0, "band_gap_eV": 3.5, "band_gap_with_spin_orbit_eV": 3.45, "magnetic_order": "none"}, "notes_on_the_results": {"on_the_method": {"known_error": "In our tests on 35 oxides of early transition metals to which it gave over 4 eV, HSE06's gap was always wider than the measured one, mostly an edge of absorption, by 1.0 eV on average."}}, "run_times": {"this_property": ["HSE06 single point with band energies (15 atoms, 36 k-points, bands at 3 k-points): 29 s on 16 vCPUs (Intel Xeon).", "HSE06 single point (15 atoms, 18 k-points): 16 s on 16 vCPUs (Intel Xeon).", "HSE06+SOC single point (15 atoms, 18 k-points): 2.7 min on 32 vCPUs (Intel Xeon).", "Together these used 99 vCPU-minutes."]}}